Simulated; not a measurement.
{"formula": "Zr4AgC3", "space_group": "P6_3/mmc", "property": "plasma frequency and Fermi velocity", "method": {"name": "r²SCAN", "program": "The DFT code and BoltzTraP2 26.3.1", "known_error": "In our tests on 28 metals, its plasma frequencies missed the measured ones by 13% in the median and were mostly too high, most of all in the magnets Fe and FeSn, at 1.7 and 2.6 times the measured."}, "notes": ["BoltzTraP2 interpolated the bands from 1355 irreducible k-points. The sums over the Fermi surface are at 300 K, without spin–orbit coupling. The plasma frequency is Drude's, unscreened. All electrons are taken to have one mean free path λ, which isn't calculated. Correlations that make electrons heavier are left out.", "These are the figures of the magnetic order that is given, and can change much with that order."], "caution": "The crystal's structure or ground state is in some doubt; see the notes after the results.", "values": {"plasma_frequency_eV": 2.74, "rms_fermi_velocity_1e5_m_per_s": 3.22, "resistivity_times_mean_free_path_1e-16_ohm_m2": 24.6, "lowest_plasma_frequency_eV": 2.07, "highest_plasma_frequency_eV": 3.02, "resistivity_times_mean_free_path_along_best_axis_1e-16_ohm_m2": 21.2, "resistivity_times_mean_free_path_along_worst_axis_1e-16_ohm_m2": 36.2, "spin_polarisation_of_current_percent": 7}, "structure": {"cell": {"a": 3.343, "c": 25.237}, "sites": [["Zr", "4e", 0, 0, 0.1565], ["Zr", "4f", "1/3", "2/3", 0.0519], ["Ag", "2c", "1/3", "2/3", 0.25], ["C", "2a", 0, 0, 0], ["C", "4f", "1/3", "2/3", 0.6104]], "relaxed_in": "r²SCAN", "starting_structure": "a guess, made by putting other elements into a structure that a learned potential had relaxed, and scaling its cell"}, "ground_state": {"method": "r²SCAN", "program": "dft", "energy_above_hull_meV_per_atom": 42, "magnetic_order": "ferromagnetic", "kind_of_order_is_decided_in_this_method": false}, "notes_on_the_results": {"notes": ["The plasma frequency is 3.02 eV in the ab plane and 2.07 along c, with a root mean square of 2.74.", "The resistivity times λ is 21.2 × 10⁻¹⁶ Ω m² in the ab plane and 36.2 along c, with a harmonic mean of 24.6.", "The mean plasma frequency is 2.00 eV for the majority spin and 1.87 eV for the minority spin, which add in squares. In these sums the two spins have 0.10 and 0.32 states per eV and atom, with root-mean-square velocities of 4.82 and 2.52 × 10⁵ m/s. With one relaxation time, the current's spin polarisation is 7%, in favour of the majority spin.", "The remaining notes are on the crystal's structure and ground state.", "The magnetic order is undecided, since a rougher run with opposed spins, which are slight within the atomic spheres, ended near or below parallel spins and wasn't followed up. DFT often gives a metal weak moments that the real one lacks, so this one's may not be real."]}, "run_times": {"this_property": ["r²SCAN single point with band energies, 12 runs (16 atoms, 450 k-points, spin-polarised): from 23 s (bands at 48 k-points) to 95 s (bands at 320 k-points) on 16 vCPUs (AMD EPYC), summing to 9.8 min.", "BoltzTraP2, band interpolation and Boltzmann transport, 5 runs (16 atoms, 12 bands): from 5 s (88 irreducible k-points) to 19 s (1,355 irreducible k-points) on 4 vCPUs (AMD EPYC), summing to 45 s.", "Together these used 2.7 vCPU-hours."]}}